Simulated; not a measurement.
{"material": "I-42d CuBSe₂(101) on P4₂/nmc ZrO₂(100)", "family": "junctions of semiconductors and insulators", "design": {"substrate": "ZrO2 P4_2/nmc", "film": "CuBSe2", "fit": 1}, "method": "One abrupt interface between two stoichiometric slabs in vacuum, at 0 K, with the film strained to the substrate. Indices are on the axes of each space group's standard setting. Each crystal was relaxed beforehand in r²SCAN+rVV10 in VASP. The learned potential PET-MAD ranked its faces and endings, and with D3 chose the arrangement, and but for magnetic metals and some other magnets set the film's thinning and inner displacements and each slab's far face, which DFT holds as they are. r²SCAN+rVV10 in our DFT code (PAW, 480 eV, dipole correction) relaxed up to 6 Å on each side of the interface, and the same atoms of each slab alone, for up to three pairs of endings. The values are those of the pair with the highest work of separation less the cost of its two cuts, which is the potential's less what the bare slabs gain in DFT. Band edges are those of the unstrained bulk crystals in HSE06, plus any spin–orbit shift from r²SCAN in VASP, lined up by the atoms' potentials in each slab's middle, and followed to the interface along any field there.", "check_against_measurements": {"summary": "The valence offsets were compared with published measurements on 103 pairs, whatever face was measured, and the conduction offsets on 40, many of them derived from measured gaps. They were 0.91 and 0.93 eV off (root mean square). Half of the valence offsets were within 0.38 eV, but 19 missed by over 1 eV, and the worst by 3.9 eV. Sorted afterwards, those with a face that is said to be made neutral by a partly filled plane, or with a warning of a field, did no better than predicting no change, and those with a gap of over 6 eV were about 1.2 eV off. The work and the dipole are unchecked. About a fifth of the library was added after this comparison: most of its magnets, ordered alloys and semimetals, every crystal of over 24 atoms, and those with Pr, Nd or a noble gas.", "properties": {"valence offset": {"bar": "missed, with a mean error in a change of 0.92 eV, against a bar of 0.35 and 1.76 for predicting no change", "least_change_taken_as_resolved": "0.95 eV"}, "conduction offset": {"bar": "missed, with a mean error in a change of 0.70 eV, against a bar of 0.35 and 1.42 for predicting no change", "least_change_taken_as_resolved": "0.95 eV"}}}, "known_limit": "Our DFT code often warns that a k-mesh, which is shifted off Γ, lacks the crystal's symmetry. For 107 bulk crystals with that warning, the HSE06 gaps were within 0.1 eV of VASP's. Its effect on the slabs is untested.", "warnings": ["Nothing tests how far the two crystals would react in time, or whether this interface could be grown. Other faces, endings or oxygen contents can give very different values."], "caution": "Some of these results are doubtful; see the notes after them.", "substrate": {"formula": "ZrO2", "space_group": "P4_2/nmc", "lattice_lengths_A": [3.596, 3.596, 5.201], "face": "(100)", "cells_in_the_ending": 1, "outer_planes_before_relaxing": "ZrO₂, ZrO₂ at 1.8 Å", "on_the_relaxed_bare_face": "each element's outermost atom lies at a depth of 0.0 Å for O and 0.3 Å for Zr", "hse06_gap_eV": 5.69, "r2scan_rvv10_gap_without_spin_orbit_coupling_eV": 4.58, "spin_orbit_coupling_included": true, "bare_ionisation_energy_eV": 7.11, "bare_electron_affinity_eV": 1.42}, "film": {"formula": "CuBSe2", "space_group": "I-42d", "lattice_lengths_A": [5.273, 5.273, 9.643], "face": "(101)", "cells_in_the_ending": 1, "outer_planes_before_relaxing": "Cu, Se at 0.6 Å, Cu at 1.2 Å, Se at 1.9 Å", "on_the_relaxed_bare_face": "each element's outermost atom lies at a depth of 0.0 Å for Se, 0.3 Å for Cu and 1.9 Å for B", "note": "The lattice lengths are the unstrained crystal's, and the bare levels the strained film's.", "hse06_gap_eV": 2.34, "r2scan_rvv10_gap_without_spin_orbit_coupling_eV": 1.66, "spin_orbit_coupling_included": true, "bare_ionisation_energy_eV": 5.19, "bare_electron_affinity_eV": 2.85}, "fit": "2 cells of CuBSe₂(101) on 3 of ZrO₂(100), with [010] along [001], in 56.1 Å² and 163 atoms; the film is strained by −1.4% and −1.8% in the plane and +1.3% along its normal", "values": {"valence_offset_eV": 2.96, "conduction_offset_eV": -0.39, "work_of_separation_J_per_m2": 0.81, "shortest_distance_across_A": 1.94, "interface_dipole_eV": 1.04, "alignment": "straddling (type I), with the lower conduction edge in CuBSe₂ and the higher valence edge in CuBSe₂"}, "standard_errors": {}, "definitions": {"valence_offset_eV": "The film's valence edge less the substrate's.", "conduction_offset_eV": "The film's conduction edge less the substrate's.", "work_of_separation_J_per_m2": "The energy to part the interface into two relaxed slabs, with the film still strained.", "shortest_distance_across_A": "The shortest distance between an atom of the substrate and one of the film.", "interface_dipole_eV": "How far joining raises the film's levels against the substrate's, from where a common vacuum level puts them."}, "search": ["the learned potential PET-MAD, with D3's dispersion, relaxed 32 placings of 2 pairs of endings, and has a work of separation of 0.91 J/m² for this one", "ZrO₂ ends, before relaxing and in one cell of its face, in ZrO₂, ZrO₂ at 1.8 Å", "CuBSe₂ ends, before relaxing and in one cell of its face, in Cu, Se at 0.6 Å, Cu at 1.2 Å, Se at 1.9 Å"], "other_endings": ["in the same DFT with CuBSe₂ ending in Se, B at 0.4 Å, Se at 0.9 Å, B at 1.5 Å, which ranks 0.43 J/m² behind: valence offset +1.13 eV, conduction offset −2.22 eV, dipole −0.31 eV and work of separation 0.38 J/m², with a bare ionisation energy of 5.68 eV for CuBSe₂ and Se–Zr nearest across (its joined cell's furthest atom, of B, moved 0.79 Å)"], "bonding": "shortest distance across 1.94 Å (Cu–O, the film's atom first); contacts within 1.17 times their covalent radii and 0.7 Å of both atoms' shortest: Cu–O 3.6 per nm² at 1.94 Å, Se–Zr 1.8 per nm² at 2.94 Å", "structure": {"cell_A": [[0.0, 5.201, 0.0], [-10.788, 0.0, 0.0], [0.0, 0.0, 51.2]], "symbols": "Zr O O Zr O O Zr O O Zr O O Zr O O Zr O O Zr O O Zr O O Zr O O Zr O O Zr O O Zr O O Zr O O Zr O O Zr O O Zr O O Zr O O Zr O O Zr O O Zr O O Zr O O Zr O O Zr O O Zr O O Zr O O Zr O O Zr O O Zr O O Zr O O Zr O O Zr O O Zr O O Zr O O Se B Se B Se Cu Se Cu Se B Se B Se Cu Se Cu Se B Se B Se Cu Se Cu Se B Se B Se Cu Se Cu Se B Se B Se Cu Se Cu Se B Se B Se Cu Se Cu Se B Se B Se Cu Se Cu Se B Se B Se Cu Se Cu", "substrate_atoms": 99, "positions_from_the_learned_potential_A": [[-7.19, 2.11, 7.04], [-5.39, 0.98, 6.7], [-5.39, 3.43, 6.76], [-5.39, 4.76, 8.31], [-7.19, 0.75, 8.56], [-7.19, 3.39, 8.59], [-7.19, 2.55, 10.53], [-5.39, 1.6, 10.53], [-5.4, 4.19, 10.37], [-5.39, 0.0, 12.21], [-7.19, 1.04, 12.21], [-7.19, 3.64, 12.21], [-7.19, 2.6, 14.01], [-5.39, 1.56, 14.01], [-5.39, 4.16, 14.01], [-5.39, 0.0, 15.81], [-7.19, 1.04, 15.81], [-7.19, 3.64, 15.81], [-7.19, 2.6, 17.61], [-5.39, 1.56, 17.61], [-5.39, 4.16, 17.61], [-5.39, 0.0, 19.4], [-7.19, 1.04, 19.4], [-7.19, 3.64, 19.4], [-7.2, 2.57, 21.12], [-5.41, 1.57, 21.15], [-5.39, 4.16, 21.24], [-5.41, 4.98, 23.16], [-7.19, 0.91, 23.11], [-7.18, 3.52, 23.02], [-7.28, 2.38, 24.69], [-5.42, 1.29, 25.01], [-5.26, 3.78, 24.78], [-3.6, 2.11, 7.04], [-1.8, 0.98, 6.7], [-1.8, 3.43, 6.76], [-1.8, 4.76, 8.31], [-3.59, 0.75, 8.56], [-3.6, 3.39, 8.59], [-3.59, 2.55, 10.53], [-1.8, 1.6, 10.53], [-1.8, 4.19, 10.37], [-1.8, 0.0, 12.21], [-3.6, 1.04, 12.21], [-3.6, 3.64, 12.21], [-3.6, 2.6, 14.01], [-1.8, 1.56, 14.01], [-1.8, 4.16, 14.01], [-1.8, 0.0, 15.81], [-3.6, 1.04, 15.81], [-3.6, 3.64, 15.81], [-3.6, 2.6, 17.61], [-1.8, 1.56, 17.61], [-1.8, 4.16, 17.61], [-1.8, 0.0, 19.4], [-3.6, 1.04, 19.4], [-3.6, 3.64, 19.4], [-3.6, 2.55, 21.11], [-1.81, 1.54, 21.24], [-1.79, 4.17, 21.18], [-1.81, 5.01, 23.13], [-3.7, 0.94, 23.05], [-3.5, 3.55, 22.96], [-3.61, 2.39, 24.6], [-1.79, 1.35, 24.54], [-1.84, 3.81, 24.9], [-0.0, 2.11, 7.04], [-8.99, 0.98, 6.7], [-8.99, 3.43, 6.76], [-8.99, 4.76, 8.31], [-10.79, 0.75, 8.56], [-0.0, 3.39, 8.59], [-10.78, 2.55, 10.53], [-8.99, 1.6, 10.53], [-8.99, 4.19, 10.37], [-8.99, 0.0, 12.21], [0.0, 1.04, 12.21], [0.0, 3.64, 12.21], [0.0, 2.6, 14.01], [-8.99, 1.56, 14.01], [-8.99, 4.16, 14.01], [-8.99, 0.0, 15.81], [0.0, 1.04, 15.81], [0.0, 3.64, 15.81], [0.0, 2.6, 17.61], [-8.99, 1.56, 17.61], [-8.99, 4.16, 17.61], [-8.99, 0.0, 19.4], [0.0, 1.04, 19.4], [0.0, 3.64, 19.4], [-0.01, 2.56, 21.12], [-8.98, 1.59, 21.14], [-8.98, 4.18, 21.24], [-8.97, 4.97, 23.19], [-10.7, 0.91, 23.0], [-0.09, 3.54, 22.98], [-10.74, 2.32, 24.57], [-9.0, 1.22, 24.92], [-9.06, 3.7, 24.75], [-8.55, 1.62, 44.5], [-7.08, 2.6, 43.62], [-5.28, 1.78, 43.79], [-9.11, 0.28, 43.06], [-7.42, 4.26, 42.65], [-5.62, 0.38, 41.89], [-4.05, 3.93, 41.29], [-7.76, 2.9, 40.75], [-5.98, 1.59, 39.9], [-4.43, 2.89, 39.54], [-8.15, 4.41, 38.96], [-6.5, 0.29, 38.37], [-4.94, 4.19, 38.02], [-8.57, 2.91, 37.18], [-6.91, 1.34, 36.62], [-5.25, 2.92, 36.06], [-8.89, 4.19, 35.22], [-7.33, 0.29, 34.86], [-5.67, 4.41, 34.27], [-4.02, 0.29, 33.69], [-7.85, 1.59, 33.33], [-6.09, 2.91, 32.49], [-4.42, 1.35, 31.92], [-8.14, 0.34, 31.34], [-6.37, 4.18, 30.55], [-4.84, 0.29, 30.17], [-8.55, 1.82, 29.55], [-6.84, 2.91, 29.01], [-5.34, 1.54, 28.6], [-8.83, 0.11, 28.0], [-7.29, 3.76, 27.23], [-5.84, 0.2, 26.54], [-3.15, 4.22, 44.5], [-1.68, 0.0, 43.62], [-10.68, 4.38, 43.79], [-3.72, 2.88, 43.06], [-2.03, 1.66, 42.65], [-0.23, 2.98, 41.89], [-9.44, 1.33, 41.29], [-2.36, 0.3, 40.75], [-0.59, 4.19, 39.9], [-9.82, 0.29, 39.54], [-2.76, 1.81, 38.96], [-1.11, 2.89, 38.37], [-10.33, 1.59, 38.02], [-3.18, 0.31, 37.18], [-1.52, 3.94, 36.62], [-10.64, 0.32, 36.06], [-3.49, 1.58, 35.22], [-1.93, 2.89, 34.86], [-0.28, 1.81, 34.27], [-9.41, 2.89, 33.69], [-2.46, 4.19, 33.33], [-0.69, 0.31, 32.49], [-9.79, 3.96, 31.92], [-2.8, 2.96, 31.35], [-0.98, 1.65, 30.63], [-10.22, 2.9, 30.16], [-3.15, 4.47, 29.58], [-1.46, 0.43, 29.1], [-0.0, 4.23, 28.65], [-3.37, 2.69, 28.06], [-1.75, 1.21, 27.23], [-1.47, 3.8, 26.77]], "relaxed_positions_A": [[-7.19, 2.11, 7.04], [-5.39, 0.98, 6.7], [-5.39, 3.43, 6.76], [-5.39, 4.76, 8.31], [-7.19, 0.75, 8.56], [-7.19, 3.39, 8.59], [-7.19, 2.55, 10.53], [-5.39, 1.6, 10.53], [-5.4, 4.19, 10.37], [-5.39, 0.0, 12.21], [-7.19, 1.04, 12.21], [-7.19, 3.64, 12.21], [-7.19, 2.6, 14.01], [-5.39, 1.56, 14.01], [-5.39, 4.16, 14.01], [-5.39, 0.0, 15.81], [-7.19, 1.04, 15.81], [-7.19, 3.64, 15.81], [-7.19, 2.6, 17.61], [-5.39, 1.56, 17.61], [-5.39, 4.16, 17.61], [-5.39, 0.0, 19.4], [-7.19, 1.04, 19.4], [-7.19, 3.64, 19.4], [-7.19, 2.57, 21.13], [-5.4, 1.6, 21.1], [-5.39, 4.18, 21.25], [-5.41, 4.93, 23.21], [-7.17, 0.91, 23.09], [-7.2, 3.52, 23.02], [-7.25, 2.34, 24.68], [-5.4, 1.14, 25.02], [-5.32, 3.62, 24.74], [-3.6, 2.11, 7.04], [-1.8, 0.98, 6.7], [-1.8, 3.43, 6.76], [-1.8, 4.76, 8.31], [-3.59, 0.75, 8.56], [-3.6, 3.39, 8.59], [-3.59, 2.55, 10.53], [-1.8, 1.6, 10.53], [-1.8, 4.19, 10.37], [-1.8, 0.0, 12.21], [-3.6, 1.04, 12.21], [-3.6, 3.64, 12.21], [-3.6, 2.6, 14.01], [-1.8, 1.56, 14.01], [-1.8, 4.16, 14.01], [-1.8, 0.0, 15.81], [-3.6, 1.04, 15.81], [-3.6, 3.64, 15.81], [-3.6, 2.6, 17.61], [-1.8, 1.56, 17.61], [-1.8, 4.16, 17.61], [-1.8, 0.0, 19.4], [-3.6, 1.04, 19.4], [-3.6, 3.64, 19.4], [-3.6, 2.55, 21.12], [-1.8, 1.55, 21.21], [-1.79, 4.16, 21.19], [-1.8, 4.96, 23.16], [-3.71, 0.93, 23.02], [-3.51, 3.55, 22.98], [-3.62, 2.33, 24.58], [-1.79, 1.28, 24.55], [-1.82, 3.76, 24.92], [-0.0, 2.11, 7.04], [-8.99, 0.98, 6.7], [-8.99, 3.43, 6.76], [-8.99, 4.76, 8.31], [-10.79, 0.75, 8.56], [-0.0, 3.39, 8.59], [-10.78, 2.55, 10.53], [-8.99, 1.6, 10.53], [-8.99, 4.19, 10.37], [-8.99, 0.0, 12.21], [0.0, 1.04, 12.21], [0.0, 3.64, 12.21], [0.0, 2.6, 14.01], [-8.99, 1.56, 14.01], [-8.99, 4.16, 14.01], [-8.99, 0.0, 15.81], [0.0, 1.04, 15.81], [0.0, 3.64, 15.81], [0.0, 2.6, 17.61], [-8.99, 1.56, 17.61], [-8.99, 4.16, 17.61], [-8.99, 0.0, 19.4], [0.0, 1.04, 19.4], [0.0, 3.64, 19.4], [-0.0, 2.55, 21.13], [-8.98, 1.6, 21.11], [-8.99, 4.19, 21.24], [-8.97, 4.94, 23.22], [-10.7, 0.91, 22.98], [-0.07, 3.54, 23.0], [-10.74, 2.28, 24.58], [-8.99, 1.15, 24.92], [-9.03, 3.63, 24.76], [-8.54, 1.66, 44.53], [-7.07, 2.64, 43.66], [-5.28, 1.82, 43.82], [-9.1, 0.32, 43.09], [-7.41, 4.3, 42.69], [-5.61, 0.41, 41.92], [-4.04, 3.97, 41.32], [-7.75, 2.94, 40.79], [-5.98, 1.63, 39.93], [-4.42, 2.93, 39.57], [-8.15, 4.45, 38.99], [-6.49, 0.33, 38.41], [-4.93, 4.22, 38.05], [-8.56, 2.95, 37.22], [-6.9, 1.38, 36.65], [-5.24, 2.96, 36.09], [-8.88, 4.22, 35.25], [-7.32, 0.32, 34.9], [-5.66, 4.45, 34.31], [-4.01, 0.33, 33.72], [-7.84, 1.62, 33.37], [-6.08, 2.95, 32.53], [-4.41, 1.39, 31.97], [-8.16, 0.4, 31.37], [-6.39, 4.23, 30.6], [-4.84, 0.32, 30.23], [-8.57, 1.86, 29.56], [-6.87, 2.97, 29.05], [-5.35, 1.6, 28.69], [-8.81, 0.15, 27.99], [-7.25, 3.79, 27.24], [-5.84, 0.34, 26.73], [-3.14, 4.26, 44.53], [-1.68, 0.04, 43.66], [-10.67, 4.42, 43.82], [-3.71, 2.92, 43.09], [-2.02, 1.7, 42.69], [-0.22, 3.01, 41.92], [-9.44, 1.36, 41.32], [-2.35, 0.34, 40.79], [-0.58, 4.23, 39.93], [-9.81, 0.33, 39.57], [-2.75, 1.85, 38.99], [-1.1, 2.93, 38.41], [-10.32, 1.62, 38.05], [-3.17, 0.35, 37.22], [-1.51, 3.98, 36.65], [-10.63, 0.36, 36.09], [-3.48, 1.62, 35.25], [-1.92, 2.92, 34.9], [-0.27, 1.85, 34.31], [-9.4, 2.93, 33.72], [-2.45, 4.22, 33.37], [-0.69, 0.35, 32.53], [-9.79, 3.99, 31.95], [-2.78, 2.99, 31.38], [-0.98, 1.68, 30.65], [-10.22, 2.94, 30.19], [-3.16, 4.51, 29.63], [-1.48, 0.46, 29.12], [-0.0, 4.26, 28.65], [-3.37, 2.73, 28.14], [-1.79, 1.2, 27.25], [-1.48, 3.64, 26.83]], "largest_force_eV_per_A": 0.057}, "notes_on_the_results": {"warnings": ["The joined cell has rearranged, moving an atom of Cu in CuBSe₂ by 1.4 Å, and another search could end elsewhere."]}, "run_times": ["structure search with the learned potential PET-MAD and D3 (163 atoms): 354 s on 16 vCPUs (Intel Xeon).", "r²SCAN+rVV10 potentials and edges of a bulk crystal in our DFT code, 2 runs (6 to 8 atoms): 4 to 9 s each on 16 vCPUs (AMD EPYC).", "HSE06 band edges of a bulk crystal in our DFT code, 2 runs (6 to 8 atoms): 6 to 15 s each on 16 vCPUs (AMD EPYC).", "r²SCAN+rVV10 relaxation of a slab in our DFT code, 5 runs (64 to 163 atoms): 63 to 1,258 s each on 16 vCPUs (AMD EPYC).", "r²SCAN+rVV10 single point of a slab in our DFT code, 5 runs (64 to 163 atoms): 30 to 224 s each on 16 vCPUs (AMD EPYC)."]}